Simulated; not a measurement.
{"series": "Paramagnetic pairs with F on a site of O in orthorhombic Si₂N₂O, at the charge -1", "what_changes": "its partner (a small v is a vacancy)", "about": "These values are gathered from the members' own records, and the series may have further members that aren't given here. A pair of members is compared in the methods that have both. The methods disagree on it if two put it in opposite orders, each by more than any stated margin, and it's otherwise too close to tell if one is within that margin. Signs are counted likewise. A percentage is null where the mean size is within the margin. Agreement between methods doesn't show that they're right.", "quantities": [{"quantity": "the principal hyperfine coupling of ¹⁴N, for the shell and along the axis where it's largest in HSE06, in MHz", "methods_and_checks": ["These are calculated by DFT in VASP, in HSE06, a dielectric-dependent PBE0, r²SCAN and PBEsol, all at HSE06's static structure, with no spin–orbit coupling. Even in the hybrids, a small isotropic part can be off by tens of per cent or more for that reason, as each record's tests on radicals show. Each cell has one k-point. For the same spin density a coupling goes as 1/S. Against measured couplings, HSE06's median error in size was 7% for nuclei other than transition-metal guests' own, which passed our check, and 39% for those, which missed it: d³ and d⁵ ions were too small, and the d⁷ and d⁸ ions of Co, Ni and Cu too large."], "members": [{"member": "Al_Si, S = 1/2", "note": "never the lowest charge", "HSE06": 60.9, "DD-PBE0": 61.3, "r²SCAN": 64.2, "PBEsol": 59.2}, {"member": "B_Si, S = 1/2", "note": "never the lowest charge", "HSE06": 87.5, "DD-PBE0": 87.9, "r²SCAN": 90.2, "PBEsol": 84.8}, {"member": "F_O, S = 1/2", "note": "never the lowest charge", "HSE06": 23.9, "DD-PBE0": 24.0, "r²SCAN": 25.5, "PBEsol": 23.5}, {"member": "H_i, S = 1/2", "note": "never the lowest charge", "HSE06": 23.5, "DD-PBE0": 23.6, "r²SCAN": 24.6, "PBEsol": 23.5}, {"member": "P_Si, S = 1/2", "note": "never the lowest charge", "HSE06": 72.8, "DD-PBE0": 74.2, "r²SCAN": 74.6, "PBEsol": 67.1}, {"member": "v_N, S = 1/2", "HSE06": 32.1, "DD-PBE0": 32.8, "r²SCAN": 33.6, "PBEsol": 28.9}, {"member": "v_Si, S = 1", "HSE06": 62.0, "DD-PBE0": 63.9, "r²SCAN": 71.0, "PBEsol": 49.8}], "agreement": {"margin": 1.0, "all methods": {"on_each_member's_sign": {"agree": 7, "disagree": 0}, "on_each_pair's_order": {"agree": 19, "disagree": 1, "too_close_to_tell": 1}}, "DD-PBE0 against HSE06": {"on_each_member's_sign": {"agree": 7, "disagree": 0}, "on_each_pair's_order": {"agree": 20, "disagree": 0, "too_close_to_tell": 1}, "mean_difference": 0.714, "mean_absolute_difference_as_percent_of_the_mean_size": 1.4, "mean_absolute_difference_in_changes_between_members_as_percent_of_their_mean_size": 2.6}, "r²SCAN against HSE06": {"on_each_member's_sign": {"agree": 7, "disagree": 0}, "on_each_pair's_order": {"agree": 20, "disagree": 0, "too_close_to_tell": 1}, "mean_difference": 3.0, "mean_absolute_difference_as_percent_of_the_mean_size": 5.8, "mean_absolute_difference_in_changes_between_members_as_percent_of_their_mean_size": 8.9}, "PBEsol against HSE06": {"on_each_member's_sign": {"agree": 7, "disagree": 0}, "on_each_pair's_order": {"agree": 19, "disagree": 1, "too_close_to_tell": 1}, "mean_difference": -3.7, "mean_absolute_difference_as_percent_of_the_mean_size": 7.1, "mean_absolute_difference_in_changes_between_members_as_percent_of_their_mean_size": 15.2}}}, {"quantity": "the principal hyperfine coupling of ¹⁷O, for the shell and along the axis where it's largest in HSE06, in MHz", "methods_and_checks": ["These are calculated by DFT in VASP, in HSE06, a dielectric-dependent PBE0, r²SCAN and PBEsol, all at HSE06's static structure, with no spin–orbit coupling. Even in the hybrids, a small isotropic part can be off by tens of per cent or more for that reason, as each record's tests on radicals show. Each cell has one k-point. For the same spin density a coupling goes as 1/S. Against measured couplings, HSE06's median error in size was 7% for nuclei other than transition-metal guests' own, which passed our check, and 39% for those, which missed it: d³ and d⁵ ions were too small, and the d⁷ and d⁸ ions of Co, Ni and Cu too large."], "members": [{"member": "Al_Si, S = 1/2", "note": "never the lowest charge", "HSE06": -10.2, "DD-PBE0": -9.8, "r²SCAN": -11.6, "PBEsol": -12.4}, {"member": "B_Si, S = 1/2", "note": "never the lowest charge", "HSE06": -13.2, "DD-PBE0": -12.5, "r²SCAN": -15.0, "PBEsol": -16.7}, {"member": "F_O, S = 1/2", "note": "never the lowest charge", "HSE06": -5.07, "DD-PBE0": -4.79, "r²SCAN": -5.74, "PBEsol": -6.51}, {"member": "H_i, S = 1/2", "note": "never the lowest charge", "HSE06": -9.5, "DD-PBE0": -9.55, "r²SCAN": -11.2, "PBEsol": -9.52}, {"member": "P_Si, S = 1/2", "note": "never the lowest charge", "HSE06": -39.0, "DD-PBE0": -39.6, "r²SCAN": -42.1, "PBEsol": -37.0}, {"member": "v_N, S = 1/2", "HSE06": -22.8, "DD-PBE0": -22.4, "r²SCAN": -23.9, "PBEsol": -24.5}, {"member": "v_Si, S = 1", "HSE06": -4.15, "DD-PBE0": -4.28, "r²SCAN": -4.4, "PBEsol": -3.49}], "agreement": {"margin": 1.0, "all methods": {"on_each_member's_sign": {"agree": 7, "disagree": 0}, "on_each_pair's_order": {"agree": 19, "disagree": 0, "too_close_to_tell": 2}}, "DD-PBE0 against HSE06": {"on_each_member's_sign": {"agree": 7, "disagree": 0}, "on_each_pair's_order": {"agree": 19, "disagree": 0, "too_close_to_tell": 2}, "mean_difference": 0.143, "mean_absolute_difference_as_percent_of_the_mean_size": 2.5, "mean_absolute_difference_in_changes_between_members_as_percent_of_their_mean_size": 3.8}, "r²SCAN against HSE06": {"on_each_member's_sign": {"agree": 7, "disagree": 0}, "on_each_pair's_order": {"agree": 19, "disagree": 0, "too_close_to_tell": 2}, "mean_difference": -1.43, "mean_absolute_difference_as_percent_of_the_mean_size": 9.6, "mean_absolute_difference_in_changes_between_members_as_percent_of_their_mean_size": 7.9}, "PBEsol against HSE06": {"on_each_member's_sign": {"agree": 7, "disagree": 0}, "on_each_pair's_order": {"agree": 19, "disagree": 0, "too_close_to_tell": 2}, "mean_difference": -0.886, "mean_absolute_difference_as_percent_of_the_mean_size": 11.1, "mean_absolute_difference_in_changes_between_members_as_percent_of_their_mean_size": 16.6}}}, {"quantity": "the principal hyperfine coupling of ²⁹Si, for the shell and along the axis where it's largest in HSE06, in MHz", "methods_and_checks": ["These are calculated by DFT in VASP, in HSE06, a dielectric-dependent PBE0, r²SCAN and PBEsol, all at HSE06's static structure, with no spin–orbit coupling. Even in the hybrids, a small isotropic part can be off by tens of per cent or more for that reason, as each record's tests on radicals show. Each cell has one k-point. For the same spin density a coupling goes as 1/S. Against measured couplings, HSE06's median error in size was 7% for nuclei other than transition-metal guests' own, which passed our check, and 39% for those, which missed it: d³ and d⁵ ions were too small, and the d⁷ and d⁸ ions of Co, Ni and Cu too large."], "members": [{"member": "Al_Si, S = 1/2", "note": "never the lowest charge", "HSE06": -759.0, "DD-PBE0": -767.0, "r²SCAN": -771.0, "PBEsol": -714.0}, {"member": "B_Si, S = 1/2", "note": "never the lowest charge", "HSE06": -1106.0, "DD-PBE0": -1117.0, "r²SCAN": -1111.0, "PBEsol": -1034.0}, {"member": "F_O, S = 1/2", "note": "never the lowest charge", "HSE06": -338.0, "DD-PBE0": -339.0, "r²SCAN": -345.0, "PBEsol": -327.0}, {"member": "H_i, S = 1/2", "note": "never the lowest charge", "HSE06": -324.0, "DD-PBE0": -324.0, "r²SCAN": -331.0, "PBEsol": -325.0}, {"member": "P_Si, S = 1/2", "note": "never the lowest charge", "HSE06": -94.0, "DD-PBE0": -92.3, "r²SCAN": -100.0, "PBEsol": -100.0}, {"member": "v_N, S = 1/2", "HSE06": -567.0, "DD-PBE0": -575.0, "r²SCAN": -568.0, "PBEsol": -532.0}, {"member": "v_Si, S = 1", "HSE06": 18.4, "DD-PBE0": 19.3, "r²SCAN": 18.5, "PBEsol": 14.9}], "agreement": {"margin": 1.0, "all methods": {"on_each_member's_sign": {"agree": 7, "disagree": 0}, "on_each_pair's_order": {"agree": 21, "disagree": 0}}, "DD-PBE0 against HSE06": {"on_each_member's_sign": {"agree": 7, "disagree": 0}, "on_each_pair's_order": {"agree": 21, "disagree": 0}, "mean_difference": -3.63, "mean_absolute_difference_as_percent_of_the_mean_size": 1.0, "mean_absolute_difference_in_changes_between_members_as_percent_of_their_mean_size": 1.3}, "r²SCAN against HSE06": {"on_each_member's_sign": {"agree": 7, "disagree": 0}, "on_each_pair's_order": {"agree": 21, "disagree": 0}, "mean_difference": -5.41, "mean_absolute_difference_as_percent_of_the_mean_size": 1.2, "mean_absolute_difference_in_changes_between_members_as_percent_of_their_mean_size": 1.0}, "PBEsol against HSE06": {"on_each_member's_sign": {"agree": 7, "disagree": 0}, "on_each_pair's_order": {"agree": 21, "disagree": 0}, "mean_difference": 21.8, "mean_absolute_difference_as_percent_of_the_mean_size": 5.4, "mean_absolute_difference_in_changes_between_members_as_percent_of_their_mean_size": 7.4}}}]}